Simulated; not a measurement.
{"formula": "La10In3As3", "space_group": "P-62m", "property": "Bader charges", "method": {"name": "r²SCAN, with Bader's analysis of the density", "program": "our DFT code", "known_error": "In our tests on over 100 crystals, our DFT code's and VASP's mean charges of an element differed by 0.01 e in the median, and by about 0.3 e at most, in perchlorates, where our DFT code's match a calculation with all the electrons."}, "notes": ["A Bader charge is not an oxidation state: in a salt it's usually smaller, and in an alloy it also counts how the atoms share the space.", "Our own script averages the atoms' charges, and gives any maximum of the density on a bond between two like atoms of a non-metal or metalloid to those atoms.", "Electrons between the atoms, as in an electride, count as an atom's unless the density has a maximum there."], "caution": "The crystal's structure or ground state is in some doubt; see the notes after the results.", "structure": {"cell": {"a": 9.268, "c": 6.846}, "sites": [["La", "3f", 0.2498, 0, 0], ["La", "3g", 0.7546, 0, 0.5], ["La", "4h", "1/3", "2/3", 0.2748], ["In", "3f", 0.6058, 0, 0], ["As", "3g", 0.3784, 0, 0.5]], "relaxed_in": "r²SCAN", "starting_structure": "a guess, made by putting other elements into a known structure and scaling its cell"}, "values": {"mean_charges_e": {"La": 1.09, "In": -1.76, "As": -1.78}, "mean_basin_volumes_Å3": {"La": 28.2, "In": 39.6, "As": 34.7}, "electrons_outside_the_atoms_per_formula_unit": 0.31}, "ground_state": {"method": "r²SCAN", "program": "our DFT code", "energy_above_hull_meV_per_atom": 108, "magnetic_order": "ferromagnetic", "kind_of_order_is_decided_in_this_method": false}, "notes_on_the_results": {"notes": ["The density has maxima away from the nuclei, whose 0.31 electrons per formula unit belong to no atom.", "The remaining notes are on the crystal's structure and ground state.", "The magnetic order is undecided, since a rougher run with opposed spins, which are slight within the atomic spheres, ended near or below parallel spins and wasn't followed up. DFT often gives a metal weak moments that the real one lacks, so this one's may not be real."]}, "run_times": {"this_property": ["Our DFT code, r²SCAN single point with Bader charges (16 atoms, 216 k-points, spin-polarised): 4.1 min on 16 vCPUs (Intel Xeon)."]}}